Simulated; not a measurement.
{"step": "cyclo[C(CHCH3)CH(O)CHCHCH]* → cyclo[C(CHCH2)CH(O)CHCHCH]* + H*", "face": "Rh(100)", "method": "r²SCAN+rVV10 single points in two plane-wave PAW programs, our DFT code and VASP 6.6.1 (at 600 eV, mostly on its GW or hard potentials, with real-space projectors and from a rough start in RPBE), on a saddle and the minima on its two sides, as rev-vdW-DF2 made them from a learned potential's path. They share the slab of 80 atoms, the k-mesh and the smearing. Both values are without spin, so that they can be compared. rev-vdW-DF2 found no moment at the saddle, though r²SCAN may have a lower, magnetic state. The minima needn't be the lowest states of the reactants and products, and a star marks what is adsorbed. This tests the programs, and says nothing of the functional's own error.", "bonded": {"before": "C to 1 Rh (×6); H to 1 Rh; O to 2 Rh", "top": "C to 1 Rh (×6); H to 1 Rh; O to 2 Rh", "after": "C to 1 Rh (×5); H to 3 Rh; O to 2 Rh"}, "top_above_the_minimum_before_it_eV": {"our DFT code": 0.029, "VASP": 0.029, "difference": "0.000 eV, of values near zero"}, "top_above_the_minimum_after_it_eV": {"our DFT code": 0.65, "VASP": 0.65, "difference": "0.000 eV, 0.0% of their mean size"}, "run_times": ["r²SCAN+rVV10 single point on a slab in our DFT code, with a search for lower electronic states, 3 runs (96 atoms): 224 to 400 s each on 16 vCPUs (AMD EPYC, Intel Xeon)."]}